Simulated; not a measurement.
{"property": "segregation of a dopant, solute or vacancy to a planar fault", "host": "CdS", "host_structure": "wurtzite", "fault": "I2 stacking fault on (0 0 0 1)", "guest": "Al on a site of Cd, at a charge of +1", "series": ["Guests on sites of Cd at the I2 stacking fault on (0 0 0 1) in wurtzite CdS"], "definition": "A segregation energy is that of the cell with the guest at a site, less that with it at the reference, 13.1 Å from the fault's middle. A negative one means that the fault binds the guest. The cell has a uniform background of opposite charge, and no free carriers. The record is for this charge alone, which needn't be the stable one. The fault is polar: in r²SCAN an electron's potential energy steps by −0.079 eV across it, as the height rises towards the cation face. So a positive guest lies 0.079 eV higher anywhere above the fault, until free carriers screen the step. Its energies are shifted to count from the crystal on the other side, with the repeated cell's own field taken out. Every method takes r²SCAN's step, so they agree more than they otherwise would.", "method": "r²SCAN, with plane waves and PAW, in a fixed periodic cell of 192 sites, in which the faults lie 27 Å apart and the guest 14.4 Å from its images. The learned potential PET-MAD, which knows no charge, relaxed 20 starts, with the guest or its neighbours pushed off each site. r²SCAN relaxed every atom, from each ideal site, shaken and without symmetry. The plane waves faded out smoothly about a cutoff of 390 eV, with Gaussian smearing of 0.01 eV, and energies are taken to zero width. The k-mesh was 2×2×1, shifted off Γ. The DFT code's search for lower electronic states ran on each final structure, and included magnetic ones. HSE06 and PBEsol repeated the main sites as single points on r²SCAN's structures, at 300 and 300 eV. The structures were scaled by 0.991 for PBEsol, which brings the pure host to that functional's own volume. There is no spin–orbit coupling, and no vibration or temperature. Neighbours are listed out to 3.10 Å, or to 1.22 times the nearest one's distance if that is more.", "known_errors": "No segregation energy has been checked against a measurement. Wider or longer cells moved ten guests' energies by 0.003 eV (3%) on average, and at most by 0.019. A search with about three times the starts, and harder shakes, changed one of 32 cases drawn at random by over 0.01 eV: an interstitial H, by 0.08. None of those guests had a lone pair.", "segregation_energy_on_the_site_nearest_the_fault's_middle_eV": {"r2SCAN": 0.039, "HSE06": 0.041, "PBEsol": 0.039}, "agreement": "The methods agree on the sign. They span 0.002, or 5% of their mean size.", "lowest_site_near_the_fault": {"height_ang": -2.97, "segregation_energy_eV": {"r2SCAN": 0.001, "HSE06": 0.001, "PBEsol": 0.002}}, "sites": [{"height_ang": 0.42, "segregation_energy_eV": {"r2SCAN": 0.039, "HSE06": 0.041, "PBEsol": 0.039}, "r2SCAN": {"without_the_guest": {"stacking": "cubic", "neighbours_ang": "3 S at 2.545, 1 S at 2.550", "bader_charge_e": 0.94}, "neighbours_ang": "4 S at 2.295", "move_off_the_site_ang": 0.01, "bader_charge_e": 2.35, "gap_on_a_mesh_that_misses_the_band_edges_eV": 2.03}}, {"height_ang": -2.97, "segregation_energy_eV": {"r2SCAN": 0.001, "HSE06": 0.001, "PBEsol": 0.002}, "r2SCAN": {"without_the_guest": {"stacking": "cubic", "neighbours_ang": "3 S at 2.544, 1 S at 2.550", "bader_charge_e": 0.94}, "neighbours_ang": "4 S at 2.295", "move_off_the_site_ang": 0.0, "bader_charge_e": 2.36, "gap_on_a_mesh_that_misses_the_band_edges_eV": 2.06}}, {"height_ang": 3.8, "segregation_energy_eV": {"r2SCAN": 0.076}, "r2SCAN": {"without_the_guest": {"stacking": "hexagonal", "neighbours_ang": "4 S at 2.547", "bader_charge_e": 0.94}, "neighbours_ang": "4 S at 2.296", "move_off_the_site_ang": 0.01, "bader_charge_e": 2.35, "gap_on_a_mesh_that_misses_the_band_edges_eV": 2.03}}, {"height_ang": 10.57, "segregation_energy_eV": {"r2SCAN": 0.079}, "r2SCAN": {"without_the_guest": {"stacking": "hexagonal", "neighbours_ang": "4 S at 2.546", "bader_charge_e": 0.95}, "neighbours_ang": "4 S at 2.295", "move_off_the_site_ang": 0.0, "bader_charge_e": 2.36, "gap_on_a_mesh_that_misses_the_band_edges_eV": 2.07}}, {"height_ang": -13.12, "role": "the reference", "stands_at_eV": 0.0, "r2SCAN": {"without_the_guest": {"stacking": "hexagonal", "neighbours_ang": "4 S at 2.546", "bader_charge_e": 0.95}, "neighbours_ang": "4 S at 2.295", "move_off_the_site_ang": 0.0, "bader_charge_e": 2.36, "gap_on_a_mesh_that_misses_the_band_edges_eV": 2.1}}], "clean_fault_r2SCAN": {"energy_mJ_per_m2": 12.5, "expansion_along_the_normal_ang": 0.011, "volume_for_each_site_ang3": 25.41}, "perfect_crystal_r2SCAN": {"space_group": "P6_3mc (186)", "unstrained_cell_to_which_the_indices_refer": {"a_ang": 4.164, "b_ang": 4.164, "c_ang": 6.765, "alpha": 90.0, "beta": 90.0, "gamma": 120.0}, "bulk_modulus_at_fixed_shape_and_sites_GPa": 60, "unstrained_gap_eV": 1.64}, "structures_r2SCAN": {"about": "The atoms are those nearest the guest, in Å from it, with z along the fault's normal.", "cell_ang": [[12.492, -7.212, 0.0], [0.0, 14.424, 0.0], [-2.082, -1.202, 27.071]], "at_a_height_of_0.42_ang": ["Al 0.000 0.000 0.000", "S -0.001 0.000 2.292", "S -1.876 -1.083 -0.759", "S 0.000 2.167 -0.759", "S 1.877 -1.083 -0.759", "Cd -2.088 1.205 3.340", "Cd -0.001 -2.411 3.340", "Cd 2.088 1.205 3.340", "Cd -2.039 -1.177 -3.388", "Cd 0.001 2.357 -3.388", "Cd 2.041 -1.177 -3.388", "Cd -4.135 0.029 0.006", "Cd 2.093 3.568 0.006", "Cd 4.136 0.029 0.006", "Cd -2.043 -3.597 0.006", "Cd 2.043 -3.596 0.006", "Cd -2.092 3.568 0.006"], "at_the_reference": ["Al 0.000 0.000 0.000", "S -0.003 0.000 2.294", "S 1.877 1.084 -0.758", "S 0.000 -2.167 -0.757", "S -1.877 1.083 -0.759", "Cd 2.082 1.203 3.341", "Cd -0.003 -2.409 3.341", "Cd -2.089 1.204 3.341", "Cd 0.001 -2.365 -3.382", "Cd 2.050 1.184 -3.383", "Cd -2.048 1.184 -3.386", "Cd -4.135 -0.033 0.006", "Cd -2.039 3.597 0.006", "Cd 4.136 -0.033 0.007", "Cd -2.097 -3.566 0.007", "Cd 2.097 -3.566 0.007", "Cd 2.040 3.600 0.007", "S 0.002 0.001 -4.258"]}, "run_times": ["r²SCAN relaxation of the perfect crystal, in the DFT code (4 atoms): 13 s on 8 vCPUs (AMD EPYC).", "r²SCAN relaxation of a fault, with single points of it and of the perfect crystal, in the DFT code, 2 runs (16 to 28 atoms): 48 to 84 s each on 16 vCPUs (AMD EPYC).", "a search of a guest's sites and forms on the learned potential PET-MAD (192 atoms): 88 s on 16 vCPUs (Intel Xeon).", "r²SCAN runs of the wide cell without a guest, in the DFT code, 2 runs (192 atoms): 168 to 212 s each on 16 vCPUs (Intel Xeon).", "r²SCAN relaxation and single point of a guest at one site, in the DFT code, 5 runs (192 atoms): 464 to 1,953 s each on 16 vCPUs (AMD EPYC, Intel Xeon).", "HSE06 single points on r²SCAN's structures, in the DFT code (192 atoms): 3,114 s on 32 vCPUs (AMD EPYC 9755).", "PBEsol search for the perfect crystal's volume, in the DFT code (4 atoms): 5 s on 8 vCPUs (AMD EPYC).", "PBEsol single points on r²SCAN's structures, in the DFT code, 3 runs (192 atoms): 238 to 1,045 s each on 16 vCPUs (Intel Xeon)."]}